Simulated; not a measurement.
{"formula": "V4NiGa", "space_group": "Cmmm", "property": "plasma frequency and Fermi velocity", "method": {"name": "r²SCAN", "program": "The DFT code and BoltzTraP2 26.3.1", "known_error": "In our tests on 28 metals, its plasma frequencies missed the measured ones by 13% in the median and were mostly too high, most of all in the magnets Fe and FeSn, at 1.7 and 2.6 times the measured."}, "notes": ["BoltzTraP2 interpolated the bands from 1120 irreducible k-points. The sums over the Fermi surface are at 300 K, without spin–orbit coupling. The plasma frequency is Drude's, unscreened. All electrons are taken to have one mean free path λ, which isn't calculated. Correlations that make electrons heavier are left out."], "structure": {"cell": {"a": 3.917, "b": 12.491, "c": 3.137}, "sites": [["V", "4i", 0, 0.3293, 0], ["V", "4j", 0, 0.1636, 0.5], ["Ni", "2a", 0, 0, 0], ["Ga", "2c", 0.5, 0, 0.5]], "relaxed_in": "r²SCAN", "starting_structure": "a guess, made by putting other elements into another crystal's structure, and relaxing or resizing it with learned potentials"}, "values": {"plasma_frequency_eV": 4.51, "rms_fermi_velocity_1e5_m_per_s": 3.97, "resistivity_times_mean_free_path_1e-16_ohm_m2": 10.3, "lowest_plasma_frequency_eV": 3.02, "highest_plasma_frequency_eV": 5.11, "resistivity_times_mean_free_path_along_best_axis_1e-16_ohm_m2": 7.96, "resistivity_times_mean_free_path_along_worst_axis_1e-16_ohm_m2": 22.9}, "ground_state": {"method": "r²SCAN", "program": "dft", "energy_above_hull_meV_per_atom": 10, "magnetic_order": "none"}, "notes_on_the_results": {"notes": ["The plasma frequency is 5.11 eV along a, 5.07 along c and 3.02 along b, with a root mean square of 4.51. On their own k-mesh, these sums have 0.63 states per eV and atom at the Fermi level.", "The resistivity times λ is 7.96 × 10⁻¹⁶ Ω m² along c, 8.11 along a and 22.9 along b, with a harmonic mean of 10.3."]}, "run_times": {"this_property": ["r²SCAN single point with band energies, 3 runs (6 atoms, 560 k-points): from 21 s (bands at 170 k-points) to 28 s (bands at 320 k-points) on 4 vCPUs (AMD EPYC), summing to 76 s.", "r²SCAN single point with band energies, 2 runs (6 atoms, 560 k-points): 10 s (bands at 432 k-points) and 14 s (bands at 1,120 k-points) on 16 vCPUs (AMD EPYC).", "BoltzTraP2, band interpolation and Boltzmann transport, 3 runs (6 atoms, 7 bands): from 5 s (170 irreducible k-points) to 15 s (1,120 irreducible k-points) on 4 vCPUs (AMD EPYC), summing to 26 s.", "Together these used 13 vCPU-minutes."]}}